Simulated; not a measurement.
{"property": "energy of slip along a plane", "host": "AlAs", "host_structure": "zinc-blende", "slip": "slip by 1/2[1 -1 0] on (1 1 1), in the glide set", "series": ["The slip by 1/2[1 -1 0] on (1 1 1), in the glide set in zinc-blende crystals", "Slip in zinc-blende AlAs"], "definition": "It's the generalised stacking-fault energy: the excess over the perfect crystal, for each unit of area, as the crystal above a plane slips on that below. Its highest value is the unstable fault energy, and isn't a dislocation's Peierls barrier. On the straight path the atoms and the cell relax only along the normal. Its second half mirrors its first. On the free path they also relax sideways, at right angles to the vector. No atom relaxes along the vector, and the plane keeps its smallest cell, so a lower route may exist.", "method": "r²SCAN, with plane waves and PAW, in a leaning periodic cell of 14 atoms with no vacuum, and one slip plane in its 23 Å. The learned potential PET-MAD mapped 165 shifts, up to 1.4 Å to either side of the straight path. Its lowest route gave the free path's starts. The plane waves faded out smoothly about a cutoff of 390 eV, with Gaussian smearing of 0.05 eV, and energies are taken to zero width. It was relaxed on 7×7×1 k-points, and its energy is on 12×12×1. The DFT code's search for lower electronic states ran on each final structure, and included magnetic ones. HSE06, PBEsol and LDA repeated the highest points as single points on r²SCAN's structures, at 300, 300 and 300 eV. The structures were scaled by 0.999 for PBEsol and 0.991 for LDA, which brings the pure host to that functional's own volume. HSE06 took the coarser mesh, and its energies add r²SCAN's change from that to the finer one. There is no spin–orbit coupling, and no vibration or temperature. Neighbours are listed out to 3.00 Å, or to 1.22 times the nearest one's distance if that is more.", "known_errors": "The energy of slip hasn't been checked against measurements. Cells half as long again moved six curves' tops by 0.3% on average. A search on a wider grid, with about four times the points, found no lower unbroken path for any of 20 curves drawn at random.", "geometry_r2SCAN": {"vector_in_the_printed_cells_ang": [2.008, -3.478, 0.0], "its_length_ang": 4.016, "gap_between_the_atomic_planes_ang": 0.82}, "straight_path": {"highest_energy_mJ_per_m2": {"r2SCAN": 3902, "HSE06": 3991, "PBEsol": 3644, "LDA": 3757}, "agreement": "The methods agree on the sign. They span 347, or 9% of their mean size.", "its_share_of_the_vector": 0.5, "steepest_slope_r2SCAN_GPa": 35.86, "curve_r2SCAN": {"share_of_the_vector": [0.071, 0.143, 0.214, 0.286, 0.357, 0.429, 0.5], "energy_mJ_per_m2": [386, 1314, 2292, 3039, 3533, 3811, 3902], "restoring_stress_GPa": [25.52, 35.86, 30.54, 21.54, 13.07, 6.22, 0.0], "expansion_along_the_normal_ang": [0.07, 0.25, 0.44, 0.61, 0.74, 0.83, 0.86], "gap_on_the_mesh_eV": [1.3, 0.4, 0.0, 0.0, 0.0, 0.0, 0.0], "shortest_distance_across_the_plane_ang": ["As–Al 2.26", "As–Al 2.16", "As–Al 2.12", "As–Al 2.12", "As–Al 2.13", "As–Al 2.14", "As–Al 2.14"]}, "at_the_highest_point_r2SCAN": {"on_the_coarser_mesh_mJ_per_m2": 3915, "nearest_inequivalent_atoms": [{"element": "As", "height_ang": -4.12, "neighbours_ang": "4 Al at 2.458", "bader_charge_e": -2.08}, {"element": "Al", "height_ang": -3.3, "neighbours_ang": "1 As at 2.403, 3 As at 2.458", "bader_charge_e": 2.12}, {"element": "As", "height_ang": -0.9, "neighbours_ang": "1 Al at 2.143, 1 Al at 2.403", "bader_charge_e": -1.64}, {"element": "Al", "height_ang": 0.9, "neighbours_ang": "1 As at 2.143, 1 As at 2.403", "bader_charge_e": 1.68}, {"element": "As", "height_ang": 3.3, "neighbours_ang": "1 Al at 2.403, 3 Al at 2.462", "bader_charge_e": -2.15}, {"element": "Al", "height_ang": 4.13, "neighbours_ang": "1 As at 2.443, 3 As at 2.462", "bader_charge_e": 2.1}], "cell_ang": [[4.016, 0.0, 0.0], [2.008, 3.478, 0.0], [-1.004, -0.58, 23.815]], "atoms_ang": ["Al 2.008 1.159 0.524", "As 2.008 1.159 2.975", "Al 4.016 2.318 3.803", "As 4.016 2.318 6.259", "Al 0.000 0.000 7.075", "As 0.000 0.000 9.478", "Al 5.019 2.898 11.281", "As 5.019 2.898 13.684", "Al 1.004 0.580 14.511", "As 1.004 0.580 16.953", "Al 3.012 1.739 17.786", "As 3.012 1.739 20.232", "Al 5.019 2.898 21.061", "As 5.019 2.898 23.511"]}}, "free_path": {"highest_energy_mJ_per_m2": {"r2SCAN": 1344, "HSE06": 1357, "PBEsol": 1296, "LDA": 1336}, "agreement": "The methods agree on the sign. They span 61, or 5% of their mean size.", "its_share_of_the_vector": 0.25, "curve_r2SCAN": {"share_of_the_vector": [0.071, 0.143, 0.214, 0.25, 0.286, 0.357, 0.429, 0.5, 0.571, 0.643, 0.714, 0.786, 0.857, 0.929], "energy_mJ_per_m2": [347, 946, 1299, 1344, 1301, 956, 368, 26.8, 368, 956, 1301, 1299, 946, 347], "restoring_stress_GPa": [20.64, 18.0, 6.19, 0.07, -6.02, -17.63, -20.32, 0.0, 20.32, 17.63, 6.02, -6.19, -18.0, -20.64], "expansion_along_the_normal_ang": [0.06, 0.16, 0.23, 0.24, 0.23, 0.18, 0.08, 0.03, 0.08, 0.18, 0.23, 0.23, 0.16, 0.06], "move_to_the_side_ang": [-0.08, -0.27, -0.51, -0.61, -0.72, -0.93, -1.07, -1.14, -1.07, -0.93, -0.72, -0.51, -0.27, -0.08], "gap_on_the_mesh_eV": [1.27, 0.51, 0.24, 0.23, 0.27, 0.57, 1.33, 1.91, 1.33, 0.57, 0.27, 0.24, 0.51, 1.27], "shortest_distance_across_the_plane_ang": ["As–Al 2.31", "As–Al 2.27", "As–Al 2.29", "As–Al 2.30", "As–Al 2.29", "As–Al 2.28", "As–Al 2.31", "As–Al 2.46", "As–Al 2.31", "As–Al 2.28", "As–Al 2.29", "As–Al 2.29", "As–Al 2.27", "As–Al 2.31"]}, "at_the_highest_point_r2SCAN": {"on_the_coarser_mesh_mJ_per_m2": 1355, "nearest_inequivalent_atoms": [{"element": "As", "height_ang": -3.81, "neighbours_ang": "1 Al at 2.452, 3 Al at 2.460", "bader_charge_e": -2.1}, {"element": "Al", "height_ang": -2.99, "neighbours_ang": "1 As at 2.424, 3 As at 2.460", "bader_charge_e": 2.12}, {"element": "As", "height_ang": -0.56, "neighbours_ang": "2 Al at 2.303, 1 Al at 2.424", "bader_charge_e": -2.07}, {"element": "Al", "height_ang": 0.56, "neighbours_ang": "2 As at 2.303, 1 As at 2.433", "bader_charge_e": 2.07}, {"element": "As", "height_ang": 3.0, "neighbours_ang": "1 Al at 2.433, 3 Al at 2.457", "bader_charge_e": -2.13}, {"element": "Al", "height_ang": 3.81, "neighbours_ang": "2 As at 2.454, 2 As at 2.458", "bader_charge_e": 2.11}], "cell_ang": [[4.016, 0.0, 0.0], [2.008, 3.478, 0.0], [1.985, -0.013, 23.186]], "atoms_ang": ["Al 2.007 1.159 0.368", "As 2.008 1.160 2.820", "Al 4.016 2.319 3.646", "As 4.011 2.316 6.099", "Al 4.008 -0.004 6.920", "As 3.982 -0.019 9.344", "Al 3.982 3.458 10.472", "As 3.984 3.459 12.905", "Al 3.983 1.140 13.721", "As 3.989 1.144 16.173", "Al 5.997 2.303 16.999", "As 5.999 2.304 19.451", "Al 3.991 3.464 20.277", "As 1.985 -0.013 22.728"]}}, "perfect_crystal_r2SCAN": {"space_group": "F-43m (216)", "unstrained_cell_to_which_the_indices_refer": {"a_ang": 5.679, "b_ang": 5.679, "c_ang": 5.679, "alpha": 90.0, "beta": 90.0, "gamma": 90.0}, "bulk_modulus_at_fixed_shape_and_sites_GPa": 76, "unstrained_gap_eV": 1.81, "atoms": [{"element": "Al", "neighbours_ang": "4 As at 2.459", "bader_charge_e": 2.11}, {"element": "As", "neighbours_ang": "4 Al at 2.459", "bader_charge_e": -2.11}]}, "run_times": ["r²SCAN relaxation of the perfect crystal, in the DFT code (2 atoms): 7 s on 8 vCPUs (AMD EPYC).", "a search of paths of slip on the learned potential PET-MAD (8 atoms): 23 s on 16 vCPUs (AMD EPYC).", "r²SCAN single points of the perfect crystal, in the DFT code (14 atoms): 170 s on 8 vCPUs (Intel Xeon).", "r²SCAN relaxations and single points along a slip, in the DFT code, 4 runs (14 atoms): 70 to 1,383 s each on 16 vCPUs (Intel Xeon, Intel Xeon 6975P-C).", "HSE06 single points on r²SCAN's structures, in the DFT code (14 atoms): 413 s on 16 vCPUs (Intel Xeon 6975P-C).", "PBEsol search for the perfect crystal's volume, in the DFT code (2 atoms): 4 s on 8 vCPUs (AMD EPYC).", "PBEsol single points on r²SCAN's structures, in the DFT code (14 atoms): 70 s on 16 vCPUs (Intel Xeon Platinum 8488C).", "LDA search for the perfect crystal's volume, in the DFT code (2 atoms): 10 s on 8 vCPUs (Intel Xeon).", "LDA single points on r²SCAN's structures, in the DFT code (14 atoms): 54 s on 16 vCPUs (Intel Xeon 6975P-C)."]}